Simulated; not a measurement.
{"material": "I4/mmm Pt₂Si(112) on Fd-3m CoAl₂O₄(110)", "family": "metals on semiconductors and insulators", "design": {"substrate": "CoAl2O4", "film": "Pt2Si", "fit": 1}, "method": "One abrupt interface between two stoichiometric slabs in vacuum, at 0 K, with the film strained to the substrate. Indices are on the axes of each space group's standard setting. Each crystal was relaxed beforehand in r²SCAN+rVV10 in VASP. The learned potential PET-MAD ranked its faces and endings, and with D3 chose the arrangement, and but for magnetic metals and some other magnets set the film's thinning and inner displacements and each slab's far face, which DFT holds as they are. r²SCAN+rVV10 in our DFT code (PAW, 480 eV, dipole correction) relaxed up to 6 Å on each side of the interface, and the same atoms of each slab alone, for up to three pairs of endings. The values are those of the pair with the highest work of separation less the cost of its two cuts, which is the potential's less what the bare slabs gain in DFT. Band edges are those of the unstrained bulk crystals in HSE06, plus any spin–orbit shift from r²SCAN in VASP, lined up by the atoms' potentials in each slab's middle, and followed to the interface along any field there.", "check_against_measurements": {"summary": "The barriers were compared with published measurements on 249 pairs, whatever face was measured and with a pair's two barriers related by its measured gap, and were 0.45 eV off for electrons and 0.53 for holes (root mean square), with the largest misses on wide gaps. Their differences between two substrates under one metal beat predicting none, though for electrons only narrowly without the gaps of over 5 eV, but those between two metals on one substrate didn't: they were 0.44 eV off against 0.38, though 70% of those measured at 0.2 eV or more had the right sign. The works were compared with those of 62 pairs, mostly from liquid drops on ceramics or glass and then raised by 28% (the median by which the solid metals' calculated surface energies exceed their liquids' measured surface tensions), and were 0.76 J/m² too high on average, most of all on nitrides, SiC and diamond, and their differences were worse than predicting none (1.04 against 0.54 J/m²). The dipole is unchecked. Where two metals' barriers were calculated to differ by 0.65 eV or more, the measured difference was typically a third of that, so a ranking of metals is the calculation's, and may not hold in real contacts. The 25 electron barriers that were calculated at 0.6 eV or less, with 1.5 eV or more for holes, were 0.5 eV too low on average. About a fifth of the library was added after this comparison: most of its magnets, ordered alloys and semimetals, every crystal of over 24 atoms, and those with Pr, Nd or a noble gas. Eleven electron barriers with those metals, seven of them Cr's, were then 0.77 eV off, or 0.43 without Cr on BN, which was 2.2 eV too low. Three more were stopped unfinished.", "properties": {"electron barrier": {"bar": "missed, with an error in a change of substrate of 0.63 eV, against a bar of 0.40 and 1.31 for predicting no change", "least_change_taken_as_resolved": "0.65 eV"}, "hole barrier": {"bar": "missed, with an error in a change of substrate of 0.80 eV, against a bar of 0.40 and 1.71 for predicting no change", "least_change_taken_as_resolved": "0.8 eV"}}, "failed": {"a barrier's change between two metals on one substrate": "an error of 0.44 eV, against a bar of 0.40 and 0.38 for predicting no change", "work of separation": "an error in a change of 1.04 J/m², against a bar of 0.45 and 0.54 for predicting no change"}}, "known_limit": "Against measurements of liquid metals on crystals with a gap, this method's works of separation did worse than predicting no change. They are those of ideal, clean faces, and can be many times the measured ones, above all on diamond, SiC and nitrides. Our DFT code often warns that a k-mesh, which is shifted off Γ, lacks the crystal's symmetry. For 107 bulk crystals with that warning, the HSE06 gaps were within 0.1 eV of VASP's. Its effect on the slabs is untested.", "warnings": ["HSE06 can miss a magnet's gap by over 1 eV. It makes those of iron(III)'s and chromium(III)'s oxides too wide, and those of manganese(II)'s compounds too narrow.", "Nothing tests how far the two crystals would react in time, or whether this interface could be grown. Other faces, endings or oxygen contents can give very different values."], "caution": "Some of these results are doubtful; see the notes after them.", "substrate": {"formula": "CoAl2O4", "space_group": "Fd-3m", "lattice_lengths_A": [8.068, 8.068, 8.068], "face": "(110)", "cells_in_the_ending": 1, "outer_planes_before_relaxing": "AlO, O at 0.3 Å, Co₂Al₂O₄ at 1.6 Å, Al₂O₂ at 2.9 Å (the cut goes through a plane of Al₂O₂, and leaves it partly filled, with AlO)", "on_the_relaxed_bare_face": "each element's outermost atom lies at a depth of 0.0 Å for O, 0.5 Å for Al and 1.4 Å for Co", "space_group_note": "The group is that without the spins. The cell was relaxed in a magnetic order of lower symmetry.", "hse06_gap_eV": 5.09, "r2scan_rvv10_gap_without_spin_orbit_coupling_eV": 2.26, "spin_orbit_coupling_included": false, "bare_ionisation_energy_eV": 7.23, "bare_electron_affinity_eV": 2.14}, "film": {"formula": "Pt2Si", "space_group": "I4/mmm", "lattice_lengths_A": [3.938, 3.938, 5.954], "face": "(112)", "cells_in_the_ending": 1, "outer_planes_before_relaxing": "Pt₂Si, Pt₂Si at 2.0 Å", "on_the_relaxed_bare_face": "each element's outermost atom lies at a depth of 0.0 Å for Si and 0.1 Å for Pt", "note": "The lattice lengths are the unstrained crystal's, and the bare levels the strained film's.", "bare_work_function_eV": 5.31}, "fit": "2 cells of Pt₂Si(112) on 1 of CoAl₂O₄(110), with [1-10] along [1-10], in 46.0 Å² and 134 atoms; the film is strained by +2.4% and −1.0% in the plane and −0.5% along its normal", "values": {"electron_barrier_eV": 2.32, "hole_barrier_eV": 2.77, "work_of_separation_J_per_m2": 1.35, "shortest_distance_across_A": 1.73, "interface_dipole_eV": 0.85}, "standard_errors": {}, "definitions": {"electron_barrier_eV": "The substrate's conduction edge less the Fermi level.", "hole_barrier_eV": "The Fermi level less the substrate's valence edge.", "work_of_separation_J_per_m2": "The energy to part the interface into two relaxed slabs, with the film still strained.", "shortest_distance_across_A": "The shortest distance between an atom of the substrate and one of the film.", "interface_dipole_eV": "How far joining raises the film's levels against the substrate's, from where a common vacuum level puts them."}, "search": ["the learned potential PET-MAD, with D3's dispersion, relaxed 32 placings, and has a work of separation of 1.34 J/m² for this one", "CoAl₂O₄ ends, before relaxing and in one cell of its face, in AlO, O at 0.3 Å, Co₂Al₂O₄ at 1.6 Å, Al₂O₂ at 2.9 Å (the cut goes through a plane of Al₂O₂, and leaves it partly filled, with AlO)", "Pt₂Si ends, before relaxing and in one cell of its face, in Pt₂Si, Pt₂Si at 2.0 Å", "the potential has no spin, and was given Zn in place of Co"], "other_endings": [], "bonding": "shortest distance across 1.73 Å (Si–O, the film's atom first); contacts within 1.17 times their covalent radii and 0.7 Å of both atoms' shortest: Si–O 4.3 per nm² at 1.73–1.82 Å, Pt–Al 4.3 per nm² at 2.59–2.60 Å", "magnetism": ["bulk CoAl₂O₄ is antiferromagnetic, with 2.6 µB on Co, which came lowest from 2 collinear starts in VASP's r²SCAN before it was relaxed, by 16 meV for each magnetic atom; longer and non-collinear orders weren't tried, and the real crystal's may differ", "in our DFT code's spheres, which differ from VASP's, its magnetic atoms nearest the interface have 2.3 to 2.4 µB on Co, against 2.4 µB on Co at the bare face; inside the slab they have 2.4 µB on Co", "CoAl₂O₄'s cells are counted as magnetic ones, and its slab's moments needn't cancel", "with spins started as in the bulk, the joined cell has 0.2 µB, and its parts 0.0"], "moments_of_the_structures_atoms_bohr_magnetons": [0.05, 0.0, -0.01, 2.41, -2.33, 0.0, 0.0, -0.06, 0.06, 0.06, -0.06, -0.05, 0.05, 0.0, -0.0, 0.04, -0.06, 2.42, -2.4, -0.0, -0.0, -0.06, 0.06, 0.06, -0.06, -0.06, 0.06, 0.0, -0.0, 0.06, -0.06, 2.42, -2.42, 0.0, 0.0, -0.06, 0.06, 0.06, -0.06, -0.06, 0.06, -0.0, -0.0, 0.06, -0.06, 2.42, -2.42, 0.0, 0.0, -0.06, 0.06, 0.06, -0.06, -0.06, 0.06, -0.0, -0.0, 0.06, -0.06, 2.42, -2.42, -0.0, -0.0, -0.06, 0.06, 0.06, -0.06, -0.06, 0.06, -0.0, 0.0, 0.06, -0.06, 2.42, -2.41, -0.0, -0.0, -0.06, 0.06, 0.06, -0.06, -0.05, 0.05, -0.0, 0.0, 0.05, -0.05, 2.39, -2.33, 0.0, 0.0, -0.05, 0.07, 0.07, -0.05, -0.0, 0.0, 0.05, -0.0, -0.0, 0.0, 0.0, 0.0, 0.0, 0.0, 0.0, 0.0, 0.0, 0.0, 0.0, 0.0, 0.0, 0.0, 0.0, 0.0, 0.0, -0.0, -0.0, -0.0, 0.0, 0.0, 0.0, -0.0, -0.0, -0.0, -0.0, -0.0, 0.0, 0.0, 0.0, 0.0, 0.0, 0.0, -0.0], "structure": {"cell_A": [[5.705, 0.0, 0.0], [0.0, 8.068, 0.0], [0.0, 0.0, 46.08]], "symbols": "O Al O Co Co Al Al O O O O O O Al Al O O Co Co Al Al O O O O O O Al Al O O Co Co Al Al O O O O O O Al Al O O Co Co Al Al O O O O O O Al Al O O Co Co Al Al O O O O O O Al Al O O Co Co Al Al O O O O O O Al Al O O Co Co Al Al O O O O O Al O Pt Pt Si Pt Pt Si Pt Pt Si Pt Pt Si Pt Pt Si Pt Pt Si Pt Pt Si Pt Pt Si Pt Pt Si Pt Pt Si Pt Pt Si Pt Pt Si", "substrate_atoms": 98, "positions_from_the_learned_potential_A": [[2.86, 3.46, 6.93], [2.85, 5.05, 7.45], [2.85, 6.87, 7.41], [2.85, 2.07, 8.23], [5.7, 4.15, 8.82], [1.57, 7.18, 8.75], [4.14, 7.18, 8.75], [4.18, 5.24, 8.69], [4.33, 0.87, 8.68], [1.37, 0.87, 8.68], [1.53, 5.24, 8.68], [2.85, 6.91, 10.03], [0.0, 7.14, 9.74], [0.0, 1.06, 9.88], [2.85, 5.02, 10.15], [2.85, 3.17, 10.18], [5.7, 2.91, 10.19], [0.0, 6.1, 11.45], [2.85, 0.09, 11.53], [4.26, 2.99, 11.46], [1.44, 2.99, 11.46], [1.24, 1.12, 11.47], [1.56, 4.93, 11.49], [4.14, 4.93, 11.49], [4.46, 1.12, 11.46], [0.0, 2.91, 12.73], [2.85, 3.14, 12.73], [2.85, 5.04, 12.89], [0.0, 1.01, 12.89], [0.0, 7.18, 13.05], [2.85, 6.94, 13.05], [2.85, 2.02, 14.32], [0.0, 4.03, 14.32], [1.43, 7.06, 14.32], [4.28, 7.06, 14.32], [4.12, 5.16, 14.32], [4.44, 0.89, 14.32], [1.26, 0.89, 14.32], [1.59, 5.16, 14.32], [2.85, 6.94, 15.58], [0.0, 7.18, 15.58], [0.0, 1.01, 15.74], [2.85, 5.04, 15.74], [2.85, 3.14, 15.91], [0.0, 2.91, 15.91], [0.0, 6.05, 17.17], [2.85, 8.07, 17.17], [4.28, 3.03, 17.17], [1.43, 3.03, 17.17], [1.26, 1.12, 17.17], [1.59, 4.93, 17.17], [4.12, 4.93, 17.17], [4.44, 1.12, 17.17], [0.0, 2.91, 18.43], [2.85, 3.14, 18.43], [2.85, 5.04, 18.59], [0.0, 1.01, 18.59], [0.0, 7.18, 18.76], [2.85, 6.94, 18.76], [2.85, 2.02, 20.02], [0.0, 4.03, 20.02], [1.43, 7.06, 20.02], [4.28, 7.06, 20.02], [4.12, 5.16, 20.02], [4.44, 0.89, 20.02], [1.26, 0.89, 20.02], [1.59, 5.16, 20.02], [2.85, 6.94, 21.28], [0.0, 7.18, 21.28], [0.0, 1.01, 21.45], [2.85, 5.04, 21.45], [2.85, 3.14, 21.61], [0.0, 2.91, 21.61], [0.0, 6.06, 22.83], [2.85, 0.08, 22.78], [4.27, 3.01, 22.86], [1.43, 3.01, 22.86], [1.25, 1.13, 22.88], [1.57, 4.92, 22.87], [4.13, 4.92, 22.87], [4.46, 1.13, 22.88], [0.0, 2.94, 24.18], [2.85, 3.14, 24.16], [2.85, 5.01, 24.23], [5.7, 1.07, 24.4], [0.0, 7.08, 24.55], [2.85, 6.9, 24.31], [2.85, 1.95, 25.8], [0.0, 4.2, 25.59], [1.53, 7.15, 25.53], [4.18, 7.15, 25.54], [4.13, 5.24, 25.71], [4.38, 0.83, 25.61], [1.32, 0.83, 25.61], [1.58, 5.24, 25.71], [2.85, 7.05, 26.87], [2.85, 5.04, 27.06], [2.84, 3.24, 27.22], [4.31, 7.22, 39.04], [1.35, 7.22, 39.04], [5.68, 1.17, 39.15], [1.41, 1.17, 37.09], [4.24, 1.16, 37.09], [2.83, 7.21, 37.18], [4.25, 7.2, 35.12], [1.4, 7.2, 35.12], [5.68, 1.15, 35.13], [1.4, 1.17, 33.14], [4.25, 1.17, 33.14], [2.83, 7.21, 33.12], [4.26, 7.19, 31.22], [1.39, 7.19, 31.22], [5.68, 1.14, 31.11], [1.47, 1.06, 29.25], [4.22, 1.06, 29.23], [2.84, 7.23, 28.67], [4.31, 3.19, 39.04], [1.35, 3.19, 39.04], [5.68, 5.21, 39.15], [1.41, 5.2, 37.09], [4.24, 5.2, 37.09], [2.83, 3.18, 37.18], [4.25, 3.17, 35.12], [1.4, 3.17, 35.12], [5.68, 5.18, 35.13], [1.4, 5.16, 33.14], [4.25, 5.16, 33.14], [2.83, 3.16, 33.09], [4.26, 3.16, 31.11], [1.39, 3.16, 31.11], [5.68, 5.18, 31.12], [1.49, 5.25, 29.25], [4.16, 5.25, 29.26], [2.83, 3.08, 28.94]], "relaxed_positions_A": [[2.86, 3.46, 6.93], [2.85, 5.05, 7.45], [2.85, 6.87, 7.41], [2.85, 2.07, 8.23], [5.7, 4.15, 8.82], [1.57, 7.18, 8.75], [4.14, 7.18, 8.75], [4.18, 5.24, 8.69], [4.33, 0.87, 8.68], [1.37, 0.87, 8.68], [1.53, 5.24, 8.68], [2.85, 6.91, 10.03], [0.0, 7.14, 9.74], [0.0, 1.06, 9.88], [2.85, 5.02, 10.15], [2.85, 3.17, 10.18], [5.7, 2.91, 10.19], [0.0, 6.1, 11.45], [2.85, 0.09, 11.53], [4.26, 2.99, 11.46], [1.44, 2.99, 11.46], [1.24, 1.12, 11.47], [1.56, 4.93, 11.49], [4.14, 4.93, 11.49], [4.46, 1.12, 11.46], [0.0, 2.91, 12.73], [2.85, 3.14, 12.73], [2.85, 5.04, 12.89], [0.0, 1.01, 12.89], [0.0, 7.18, 13.05], [2.85, 6.94, 13.05], [2.85, 2.02, 14.32], [0.0, 4.03, 14.32], [1.43, 7.06, 14.32], [4.28, 7.06, 14.32], [4.12, 5.16, 14.32], [4.44, 0.89, 14.32], [1.26, 0.89, 14.32], [1.59, 5.16, 14.32], [2.85, 6.94, 15.58], [0.0, 7.18, 15.58], [0.0, 1.01, 15.74], [2.85, 5.04, 15.74], [2.85, 3.14, 15.91], [0.0, 2.91, 15.91], [0.0, 6.05, 17.17], [2.85, 8.07, 17.17], [4.28, 3.03, 17.17], [1.43, 3.03, 17.17], [1.26, 1.12, 17.17], [1.59, 4.93, 17.17], [4.12, 4.93, 17.17], [4.44, 1.12, 17.17], [0.0, 2.91, 18.43], [2.85, 3.14, 18.43], [2.85, 5.04, 18.59], [0.0, 1.01, 18.59], [0.0, 7.18, 18.76], [2.85, 6.94, 18.76], [2.85, 2.02, 20.02], [0.0, 4.03, 20.02], [1.43, 7.06, 20.02], [4.28, 7.06, 20.02], [4.12, 5.16, 20.02], [4.44, 0.89, 20.02], [1.26, 0.89, 20.02], [1.59, 5.16, 20.02], [2.85, 6.94, 21.28], [0.0, 7.18, 21.28], [0.0, 1.01, 21.45], [2.85, 5.04, 21.45], [2.85, 3.14, 21.61], [0.0, 2.91, 21.61], [0.0, 6.04, 22.87], [2.85, 0.08, 22.8], [4.28, 3.01, 22.88], [1.43, 3.01, 22.88], [1.24, 1.14, 22.87], [1.58, 4.92, 22.86], [4.12, 4.92, 22.86], [4.46, 1.14, 22.87], [-0.0, 2.95, 24.18], [2.85, 3.14, 24.16], [2.85, 5.01, 24.25], [5.7, 1.08, 24.4], [-0.0, 7.11, 24.54], [2.85, 6.9, 24.31], [2.85, 1.95, 25.85], [0.0, 4.11, 25.75], [1.52, 7.15, 25.53], [4.18, 7.15, 25.53], [4.13, 5.24, 25.7], [4.37, 0.83, 25.6], [1.33, 0.83, 25.6], [1.57, 5.24, 25.7], [2.85, 7.04, 26.89], [2.85, 5.06, 27.03], [2.84, 3.28, 27.22], [4.31, 7.21, 39.04], [1.36, 7.22, 39.04], [5.68, 1.17, 39.16], [1.41, 1.16, 37.1], [4.24, 1.16, 37.1], [2.83, 7.21, 37.19], [4.25, 7.2, 35.13], [1.4, 7.2, 35.12], [5.68, 1.14, 35.13], [1.4, 1.16, 33.13], [4.25, 1.16, 33.13], [2.83, 7.2, 33.12], [4.26, 7.19, 31.2], [1.4, 7.18, 31.19], [5.68, 1.14, 31.13], [1.48, 1.08, 29.26], [4.2, 1.08, 29.25], [2.84, 7.25, 28.7], [4.31, 3.18, 39.04], [1.36, 3.18, 39.04], [5.68, 5.2, 39.16], [1.41, 5.19, 37.1], [4.24, 5.19, 37.1], [2.83, 3.17, 37.19], [4.25, 3.16, 35.13], [1.4, 3.16, 35.12], [5.68, 5.18, 35.13], [1.4, 5.16, 33.14], [4.25, 5.16, 33.14], [2.83, 3.16, 33.09], [4.26, 3.17, 31.11], [1.4, 3.17, 31.11], [5.68, 5.18, 31.15], [1.49, 5.25, 29.24], [4.15, 5.25, 29.26], [2.83, 3.09, 28.93]], "largest_force_eV_per_A": 0.052}, "notes_on_the_results": {"warnings": ["Alone, the slab of CoAl₂O₄ has states deep in its gap, as a face that isn't fully reconstructed does. Its bare levels, the dipole and the work may therefore be far from a real surface's, and so may the line-up where the crystals hardly bond."]}, "run_times": ["structure search with the learned potential PET-MAD and D3 (134 atoms): 440 s on 16 vCPUs (AMD EPYC).", "r²SCAN+rVV10 potentials and edges of a bulk crystal in our DFT code (14 atoms): 10 s on 16 vCPUs (AMD EPYC).", "HSE06 band edges of a bulk crystal in our DFT code (14 atoms): 35 s on 16 vCPUs (AMD EPYC).", "r²SCAN+rVV10 relaxation of a slab in our DFT code, 3 runs (36 to 134 atoms): 56 to 821 s each on 16 vCPUs (AMD EPYC, Intel Xeon).", "r²SCAN+rVV10 single point of a slab in our DFT code (134 atoms): 566 s on 60 vCPUs (Intel Xeon).", "r²SCAN+rVV10 single point of a slab in our DFT code, 2 runs (36 to 98 atoms): 35 to 285 s each on 16 vCPUs (AMD EPYC, Intel Xeon)."]}